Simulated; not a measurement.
{"series": "Adsorption of SiH4 on rutile SnO₂(110)", "what_changes": "how the surface is ended", "about": "These values are gathered from the members' own records, and the series may have further members that aren't given here. A pair of members is compared in the methods that have both. The methods disagree on it if two put it in opposite orders, each by more than any stated margin, and it's otherwise too close to tell if one is within that margin. Signs are counted likewise. A percentage is null where the mean size is within the margin. Agreement between methods doesn't show that they're right.", "quantities": [{"quantity": "adsorption energy, in eV", "methods_and_checks": ["Plane-wave PAW DFT, with one adsorbate in a periodic slab's cell. A learned potential proposed the poses, r²SCAN+rVV10 relaxed the best, and the other functionals took its lowest structure, which they relaxed again on metals and left as it was elsewhere, so another form may be lower in them. Each value is for the lowest structure found in which the adsorbate stays whole, counted from the clean slab and the free adsorbate, and is negative for binding. A member that reacted in every start, or in effect in its lowest structure, is missing. Reactions weren't searched for and no barrier was calculated, so a member with no remark on a lower product may be only metastable too. Members can also differ in their cell, as each one's coverage shows, and unlike surfaces in their slab's thickness and in how fully they're ended."], "members": [{"member": "bare rutile SnO₂(110)", "note": "0.8 per nm²; H partly bonded to the surface's Sn at 2.08 Å; the search also met a lower product of a reaction, at -2.98 eV in r²SCAN+rVV10; that product may have a partly filled band, so its energy may depend more than usual on the coverage; its class is unchecked against measurements; its own record has a doubt", "r²SCAN+rVV10": -0.63, "rev-vdW-DF2": -0.51, "RPBE-D3": -0.42, "HSE06-D3": -0.68, "ωB97M-V": -0.65}, {"member": "fluorinated rutile SnO₂(110), with 4.7 terminal F and 4.7 bridging F per nm²", "note": "0.8 per nm²; no bond to the surface; the search also met a lower product of a reaction, at -1.65 eV in r²SCAN+rVV10; that product may have a partly filled band, so its energy may depend more than usual on the coverage; its class is unchecked against measurements; its own record has a doubt", "r²SCAN+rVV10": -0.22, "rev-vdW-DF2": -0.19, "RPBE-D3": -0.18, "HSE06-D3": -0.26, "ωB97M-V": -0.23}, {"member": "hydroxylated rutile SnO₂(110), with 4.7 terminal OH and 4.7 bridging OH per nm²", "note": "0.8 per nm²; no bond to the surface; its class is unchecked against measurements", "r²SCAN+rVV10": -0.25, "rev-vdW-DF2": -0.21, "RPBE-D3": -0.22, "HSE06-D3": -0.31, "ωB97M-V": -0.27}], "agreement": {"margin": 0.05, "all methods": {"on_each_member's_sign": {"agree": 3, "disagree": 0}, "on_each_pair's_order": {"agree": 2, "disagree": 0, "too_close_to_tell": 1}}, "rev-vdW-DF2 against r²SCAN+rVV10": {"on_each_member's_sign": {"agree": 3, "disagree": 0}, "on_each_pair's_order": {"agree": 2, "disagree": 0, "too_close_to_tell": 1}, "mean_difference": 0.0633, "mean_absolute_difference_as_percent_of_the_mean_size": 17.3, "mean_absolute_difference_in_changes_between_members_as_percent_of_their_mean_size": 22.0}, "RPBE-D3 against r²SCAN+rVV10": {"on_each_member's_sign": {"agree": 3, "disagree": 0}, "on_each_pair's_order": {"agree": 2, "disagree": 0, "too_close_to_tell": 1}, "mean_difference": 0.0933, "mean_absolute_difference_as_percent_of_the_mean_size": 25.5, "mean_absolute_difference_in_changes_between_members_as_percent_of_their_mean_size": 43.9}, "HSE06-D3 against r²SCAN+rVV10": {"on_each_member's_sign": {"agree": 3, "disagree": 0}, "on_each_pair's_order": {"agree": 2, "disagree": 0, "too_close_to_tell": 1}, "mean_difference": -0.05, "mean_absolute_difference_as_percent_of_the_mean_size": 13.6, "mean_absolute_difference_in_changes_between_members_as_percent_of_their_mean_size": 4.9}, "ωB97M-V against r²SCAN+rVV10": {"on_each_member's_sign": {"agree": 3, "disagree": 0}, "on_each_pair's_order": {"agree": 2, "disagree": 0, "too_close_to_tell": 1}, "mean_difference": -0.0167, "mean_absolute_difference_as_percent_of_the_mean_size": 4.5, "mean_absolute_difference_in_changes_between_members_as_percent_of_their_mean_size": 2.4}}}]}